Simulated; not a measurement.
{"formula": "Lu3Be2Si4", "space_group": "C2/m", "property": "plasma frequency and Fermi velocity", "method": {"name": "r²SCAN", "program": "The DFT code and BoltzTraP2 26.3.1", "known_error": "In our tests on 28 metals, its plasma frequencies missed the measured ones by 13% in the median and were mostly too high, most of all in the magnets Fe and FeSn, at 1.7 and 2.6 times the measured."}, "notes": ["BoltzTraP2 interpolated the bands from 988 irreducible k-points. The sums over the Fermi surface are at 300 K, without spin–orbit coupling. The plasma frequency is Drude's, unscreened. All electrons are taken to have one mean free path λ, which isn't calculated. Correlations that make electrons heavier are left out."], "values": {"plasma_frequency_eV": 4.14, "rms_fermi_velocity_1e5_m_per_s": 6.82, "resistivity_times_mean_free_path_1e-16_ohm_m2": 20.5, "lowest_plasma_frequency_eV": 3.57, "highest_plasma_frequency_eV": 4.44, "resistivity_times_mean_free_path_along_best_axis_1e-16_ohm_m2": 18.3, "resistivity_times_mean_free_path_along_worst_axis_1e-16_ohm_m2": 26.5}, "structure": {"cell": {"a": 10.225, "b": 3.844, "c": 7.678, "beta": 100.17}, "sites": [["Lu", "2a", 0, 0, 0], ["Lu", "4i", 0.3347, 0, 0.3337], ["Be", "4i", 0.3913, 0, 0.7192], ["Si", "4i", 0.0609, 0, 0.3841], ["Si", "4i", 0.2846, 0, 0.9366]], "relaxed_in": "r²SCAN", "starting_structure": "a guess, made by putting other elements into another crystal's structure, and relaxing or resizing it with learned potentials"}, "ground_state": {"method": "r²SCAN", "program": "dft", "energy_above_hull_meV_per_atom": 0, "magnetic_order": "none"}, "notes_on_the_results": {"notes": ["The plasma frequency is 4.44 eV at 23° from [10−1], 4.35 along b and 3.57 at 7° from [101], with a root mean square of 4.14. On their own k-mesh, these sums have 0.23 states per eV and atom at the Fermi level.", "The resistivity times λ is 18.3 × 10⁻¹⁶ Ω m² along b, 18.5 at 22° from c and 26.5 at 8° from [101], with a harmonic mean of 20.5."]}, "run_times": {"this_property": ["r²SCAN single point with band energies, 5 runs (9 atoms, 300 k-points): from 16 s (bands at 164 k-points) to 27 s (bands at 320 k-points) on 16 vCPUs (Intel Xeon), summing to 1.9 min.", "BoltzTraP2, band interpolation and Boltzmann transport, 3 runs (9 atoms, 4 bands): from 5 s (164 irreducible k-points) to 9 s (988 irreducible k-points) on 4 vCPUs (AMD EPYC), summing to 20 s.", "Together these used 32 vCPU-minutes."]}}